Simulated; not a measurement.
{"formula": "VFe4AlSi2", "space_group": "R-3m", "property": "Seebeck coefficient against doping and temperature", "of": {"carriers": "electrons"}, "method": {"name": "Boltzmann equation at a constant relaxation time, on HSE06's bands with spin–orbit coupling", "program": "The DFT code and BoltzTraP2 26.3.1", "known_error": "In our tests on 16 doped crystals with gaps under 1 eV in r²SCAN, it missed 66 measured coefficients by 20 μV/K in the median, and nine in ten by under 70. Our tests had bands that were fitted to HSE06's levels at fewer k-points."}, "notes": ["In an intermetallic compound of a transition metal, HSE06 can make the gap far too wide.", "Each mass is that of one parabolic band with as many electrons and the same conductivity or Seebeck coefficient. Those are of the electrons alone, and count the undoped crystal's own among them.", "The values without an axis are for grains of all orientations side by side.", "While one sign of carrier conducts, the coefficient depends on how the relaxation time changes with energy, and not on its length. The second set of values has scattering in proportion to the density of states, which in doped crystals missed measurements by more, nearly always falling short, and sometimes had the wrong sign.", "Doping only moves the Fermi level in the static crystal's bands, which is crude at 10²¹ per cm³. Phonon drag and polarons are left out, and whether the crystal can be so doped or so heated isn't calculated.", "The remaining notes are on the crystal's structure and ground state.", "In an intermetallic compound, boride, carbide or silicide of a transition metal, the gap in r²SCAN can be too wide as well as too narrow."], "caution": "Some of these results are doubtful; see the notes after them.", "values": {"net_doping_per_cm3": [1e+18, 1e+19, 1e+20, 1e+21], "seebeck_coefficient_microvolt_per_K": {"300 K": [-697, -499, -306, -148], "600 K": [-829, -631, -434, -246], "900 K": [-745, -696, -499, -305]}, "seebeck_coefficient_with_scattering_by_density_of_states_microvolt_per_K": {"300 K": [-610, -412, -218, -51], "600 K": [-729, -531, -334, -146], "900 K": [-223, -598, -409, -216]}, "seebeck_coefficient_by_axis_microvolt_per_K": {"a": {"300 K": [-703, -506, -313, -155], "600 K": [-833, -635, -438, -249], "900 K": [-743, -696, -499, -304]}, "c": {"300 K": [-654, -456, -261, -89], "600 K": [-787, -589, -392, -209], "900 K": [-765, -697, -501, -312]}}, "conductivity_over_relaxation_time_1e18_per_ohm_m_s": {"300 K": [0.012, 0.12, 1.2, 9.6], "600 K": [0.0068, 0.068, 0.68, 6.2], "900 K": [0.005, 0.046, 0.46, 4.4]}, "conductivity_over_relaxation_time_by_axis_1e18_per_ohm_m_s": {"a": {"300 K": [0.016, 0.16, 1.6, 13], "600 K": [0.0094, 0.093, 0.93, 8.5], "900 K": [0.007, 0.063, 0.63, 6.0]}, "c": {"300 K": [0.0049, 0.049, 0.46, 2.8], "600 K": [0.0018, 0.018, 0.18, 1.5], "900 K": [0.0012, 0.011, 0.11, 1.0]}}, "undoped_seebeck_coefficient_microvolt_per_K": {"900 K": 564}, "undoped_seebeck_coefficient_with_scattering_by_density_of_states_microvolt_per_K": {"900 K": 780}, "undoped_seebeck_coefficient_by_axis_microvolt_per_K": {"a": {"900 K": 568}, "c": {"900 K": 514}}, "undoped_conductivity_over_relaxation_time_1e18_per_ohm_m_s": {"900 K": 0.0035}, "undoped_conductivity_over_relaxation_time_by_axis_1e18_per_ohm_m_s": {"a": {"900 K": 0.0049}, "c": {"900 K": 0.00074}}, "undoped_carriers_of_each_sign_per_cm3": {"900 K": 1.3e+17}, "fermi_level_above_the_conduction_band_bottom_eV": {"300 K": [-0.14, -0.08, -0.02, 0.06], "600 K": [-0.37, -0.25, -0.13, -0.01], "900 K": [-0.63, -0.45, -0.27, -0.09]}, "conductivity_mass_in_electron_masses": {"300 K": [2.3, 2.3, 2.3, 2.9], "600 K": [4.1, 4.1, 4.2, 4.6], "900 K": [6.2, 6.2, 6.2, 6.5]}, "seebeck_mass_in_electron_masses": {"300 K": [4.8, 4.9, 5.0, 6.0], "600 K": [6.7, 6.7, 6.8, 7.1], "900 K": [7.5, 7.5, 7.5, 7.6]}, "highest_power_factor_over_relaxation_time_1e10_W_per_m_K2_s": {"300 K": 21, "600 K": 37, "900 K": 40}, "doping_at_that_power_factor_per_cm3": {"300 K": 1e+21, "600 K": 1e+21, "900 K": 1e+21}, "seebeck_coefficient_at_that_power_factor_microvolt_per_K": {"300 K": -148, "600 K": -246, "900 K": -305}, "gap_of_these_bands_eV": 1.4}, "structure": {"cell": {"a": 3.92, "c": 19.24}, "sites": [["V", "3a", 0, 0, 0], ["Fe", "6c", 0, 0, 0.1236], ["Fe", "6c", 0, 0, 0.3732], ["Al", "3b", 0, 0, 0.5], ["Si", "6c", 0, 0, 0.2486]], "relaxed_in": "r²SCAN", "starting_structure": "a guess, made by putting other elements into another crystal's structure, and relaxing or resizing it with learned potentials"}, "ground_state": {"method": "r²SCAN", "program": "dft", "energy_above_hull_meV_per_atom": 0, "magnetic_order": "none"}, "notes_on_the_results": {"notes": ["HSE06's levels were calculated at every k-point. A rough fit to them, from r²SCAN's bands, served only to choose the first of those k-points.", "The bands have a gap of 1.40 eV, against a gap of 0.67 eV in r²SCAN with spin–orbit coupling.", "Within 0.3 eV of their bottom, the conduction bands have minima at the zone-boundary point k = (0, 0.5, 1) (3 valleys), at the zone-boundary point k = (0.5, 0, 0.5) (3 valleys, 0.14 eV higher) and at a point near k = (0.28, 0.28, 1.5) (6 valleys, 0.28 eV higher). Here k is in the reciprocal axes of the conventional cell. Valleys with a barrier of under 15 meV between them count as one. Where two bands cross, the interpolation can make the crossing look like a valley.", "The sums count the calculated bands' states within 1.2 eV of the band edges, with BoltzTraP2's limit on the Fermi function's argument (fd._FD_XMAX) set to 60. For the second set, our script finds the mean squared velocity at each energy in bins of 0.005 meV, on up to eight randomly shifted k-meshes. Some of the higher conduction bands in that range were left out, which can make the values at 900 K slightly off.", "BoltzTraP2 interpolated the bands from 145 k-points that symmetry leaves distinct, and misses further points near the edges by about 1 meV. As a check, the sums were repeated with those further points in the interpolation, with other random shifts. That changes the given tables of Seebeck coefficients and conductivities by 2% or less, with a coefficient's size taken as at least 86 μV/K and at most 500.", "The undoped crystal's own electrons and holes change the coefficient by 10 μV/K or more up to 10¹⁸ per cm³ at 900 K, and the second set's often at heavier doping and lower temperature too. Those values hang on the gap, and on giving electrons and holes the same relaxation time.", "The undoped values hang on the gap, and the coefficient above all on the assumption that electrons and holes have the same relaxation time. At 300 and 600 K so few carriers cross the gap that they aren't given.", "The highest power factor is sought among the dopings of 10¹⁷ to 10²¹ per cm³ that give the coefficient the carriers' own sign, and leave the Fermi level within 0.5 eV of the gap. At 300, 600 and 900 K it is still rising at one of those limits."]}, "run_times": {"this_property": ["r²SCAN+SOC single point with band energies, 5 runs (8 atoms, 242 k-points): from 9 s (bands at 50 k-points) to 12 s (bands at 118 k-points) on 16 vCPUs (AMD EPYC), summing to 52 s.", "r²SCAN+SOC single point with band energies, 2 runs (8 atoms, 242 k-points): 11 s (bands at 8 k-points) and 15 s (bands at 13 k-points) on 4 vCPUs (AMD EPYC).", "Gaussian-process model of a hybrid's correction to the bands, 5 runs: 1 to 3 s each on 4 vCPUs (AMD EPYC), summing to 9 s.", "HSE06+SOC single point with band energies, 4 runs (8 atoms, 49 k-points, light settings): from 51 s to 63 s (both of those: bands at 19 k-points) on 16 vCPUs (AMD EPYC), summing to 3.9 min.", "HSE06+SOC single point with band energies, 3 runs (8 atoms, 49 k-points, light settings): from 68 s (bands at 15 k-points) to 9.8 min (bands at 145 k-points) on 16 vCPUs (Intel Xeon), summing to 19 min.", "BoltzTraP2, band interpolation and Boltzmann transport, 2 runs (8 atoms, 13 bands): 22 s (145 irreducible k-points) and 24 s (185 irreducible k-points) on 4 vCPUs (AMD EPYC).", "BoltzTraP2, band interpolation and search for valleys (8 atoms, 13 bands, 145 irreducible k-points): 6 s on 4 vCPUs (AMD EPYC).", "Together these used 6.5 vCPU-hours."]}}